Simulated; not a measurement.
{"film": "amorphous In–Zn oxide (In:Zn = 1:3)", "defect": "an oxygen vacancy", "series": "Oxygen vacancies in amorphous In–Zn oxide (In:Zn = 1:3), from site to site", "method": "Plane-wave PAW DFT in our DFT code, at the one k-point (¼, ¼, ¼) and at the film's own fixed lattice. r²SCAN found the structures, with the middle of a smooth cutoff at 330 eV in the searches and then at 540 eV. HSE06, DD-PBE0 and HISS are single points at those structures, at 510 eV. DD-PBE0 has 1/ε∞ = 0.252 of exact exchange, by the film's calculated ε∞, and HISS is a double range-separated hybrid. An even number of electrons was relaxed without spin, and then tested for a lower magnetic state in r²SCAN, but in the hybrids only at saddles with a narrow gap. \"HSE06, relaxed\" is no single point, but has each structure converged again in HSE06. At each charge DFT relaxed starting structures about the site, and for a full shell that stayed there a learned potential proposed more. The lowest form at the site was taken, which needn't be the lowest in the cell. Where hops were searched, it then settled, step by step, into any lower minimum that it reaches with its electrons kept, either over less than 0.2 eV or, if that minimum is no hop away, by a way no higher than its lowest hop. Values are for the settled form unless they say otherwise. A vacancy lies at that O site of the perfect film which is left over when all O are matched to those by the least movement, so it can move while trapped electrons stay on some of the same metals. An ionised one often settles at another site, and its main level then includes that move. Annealing, which wasn't done, would let an ionised one find lower sites and the glass close up further about it, and so raise its levels. A hop moves an O or H by over 1.5 Å to another site, or changes what an H is bonded to. It keeps any trapped electrons at every minimum and saddle on its way, and in r²SCAN has a barrier back of at least 0.15 eV. Its barrier is r²SCAN's highest saddle over the start, with no zero-point energy or correction for images. Where it has several, those within 0.1 eV of that one were tested too, and some lower ones, as where its prefactor is large. Its rate adds the waiting time over any of them that lengthens the wait by a quarter or more in some method. An untested one may still be the slowest. A rate is along that one way, and counts no time in any minimum but the start. A hop's end may fall further. A single hop may be undone, so these aren't the activation energies of diffusion. Climbing-image nudged elastic bands (NEBs) ran towards the likeliest neighbouring minima. A saddle was sought at each hump, and any that converged was relaxed down both sides, until saddles, or NEBs with no hump, joined the two ends, or a few rounds had run. The lowest hops found are given, with each sort of end in turn. Rates are from harmonic transition-state theory with quantum modes and no thermal expansion, times Skodje and Truhlar's tunnelling factor for a parabolic barrier. A prefactor is one saddle's rate divided by exp(−barrier/kT), so it includes the zero-point energy, which the barrier leaves out. Every method's rate has r²SCAN's prefactor, in which any other mode within 15 cm⁻¹ of zero counts as 15. The modes are the whole cell's, at the lower cutoff. Structures and charges are r²SCAN's. In, Ga and Zn count as bonded to O within 2.65, 2.35 and 2.5 Å, and to H within 2.45, 2.2 and 2.25. A bond to O is broken or made if it passes that by 0.15 Å on both sides. Coordinates are in Å from the O, the vacant site, the H or the middle of two H.", "film's_making": "The film is modelled by 7 cubic, periodic and stoichiometric cells of 153 atoms, with no surface and no hydrogen of their own. A learned potential cooled each from a melt, at 30 K/ps from 1,900 to 700 K, at no pressure. Most compositions were cooled more slowly, but those like this one then tend to crystallise. 3 more of this film's cells were dropped for beginning to crystallise. r²SCAN relaxed the cells to zero pressure, though a cube keeps a shear stress of about 1 GPa, and aged them: it put a vacancy (neutral, and +2) or a proton at each O, or a hydride beside each metal atom, relaxed, undid that and relaxed again, and kept any form that was over 0.04 eV lower with no O–O or metal–metal bond. A wider search can still find lower ones. A sputtered or ALD film isn't made so, and its structure may differ.", "known_errors": "At 34 sites r²SCAN's search was repeated with twice the effort and another seed. Of their 50 lowest barriers, 37 stayed within 0.05 eV. The rest moved by a median of 24%, and three several-fold, mostly as the defect began in another form. At the full cutoff and with opposite finite differences, 12 hops' r²SCAN prefactors moved by 0.08 of a decade (root mean square; 20%), but the harmonic approximation itself wasn't tested. Converged again in cells eight times as large, in r²SCAN at the lower cutoff, 61 barriers moved by 0.10 eV (root mean square; 12% of their mean), and most where the defect rearranges the film widely. Nine more had saddles whose filled level lay over r²SCAN's conduction edge or within 0.3 eV of it, and at least four of those ionised. Even with their electrons kept at the defect, the nine fell by 25% on average (17% in HSE06 at those structures), and two by over 75%. At the same structures, 31 r²SCAN barriers differed in VASP by 0.05 eV (root mean square; 6%). Against the RPA at the same structures, 36 barriers of defects with H were on average 12% lower in r²SCAN, and 7 to 8% in HSE06 and DD-PBE0, while HISS's scattered by 12%. For 24 of bare vacancies, the root mean square difference was 5% in HSE06 and DD-PBE0, 10% in r²SCAN and 14% in HISS. ", "lab_check": "We found no measured barrier or rate that is known to be this defect's, so these values are unchecked. Models of films' anneals and transistors' drift that were built on like calculations have missed their tests against measurements.", "cell": {"atoms": "In18 Zn54 O81", "side_Å": 12.46, "film's_density_g/cm³": 6.03}, "site": "cell 6, site 146 (InZn3), an O that was chosen at random, apart from its cell's others", "charges": [{"charge": "+2", "start": {"vacant_O_site_in_the_perfect_film,_which_isn't_the_chosen_one": {"its_metals_(and_how_many_O_each_has)": "Zn at 1.96 Å (4 O), Zn at 2.03 Å (4 O), In at 2.17 Å (6 O), In at 2.18 Å (5 O)", "Bader_charge_e": -1.29, "electron's_potential_energy_over_the_mean_at_O_eV": 0.5}}, "search": "19 relaxations at neighbouring places, 43 NEBs and 43 saddles, after pooling with another search in this cell", "hops": [{"hop": "the vacancy moves", "saddles_on_the_way": 3, "at_the_highest": "a rearrangement on the way", "film's_change": {"furthest_move": "O by 1.84 Å", "move_over_0.5_Å": "5 O, 3 In and 3 Zn", "bonds_broken": "6 In–O and 3 Zn–O", "bonds_made": "4 In–O and 5 Zn–O"}, "saddle": {"its_unstable_mode_moves_most": "In", "moving_O's_metals": "In at 2.07 Å (5 O), In at 2.19 Å (6 O), In at 2.30 Å (5 O)", "atoms_within_3.5_Å_of_the_moving_O_xyz": "O 0.00 0.00 0.00; In 1.93 -0.15 -0.73; In -1.64 1.40 -0.33; In -0.92 -1.87 -0.97; O -1.84 -0.20 -1.89; O -1.76 0.80 1.87; O 1.15 -2.23 -1.42; In -0.03 0.26 2.96; O -1.61 -2.34 1.00; O 2.54 1.72 0.19; In -0.29 0.87 -3.11; Zn 0.01 -2.64 1.94; O 1.83 0.76 -2.61; Zn -2.70 -0.94 1.91; O 3.10 -1.46 0.41; O -0.99 3.25 0.66", "imaginary_wavenumber_cm⁻¹": 55}, "end": {"metals_about_the_emptied_site": "In4"}, "end_over_the_start_eV": {"r²SCAN": 1.13, "HSE06": 1.0, "DD-PBE0": 1.0, "HISS": 0.93}, "barrier_eV": {"r²SCAN": 1.34, "HSE06": 1.22, "DD-PBE0": 1.23, "HISS": 1.21, "HSE06, relaxed": 1.22}, "barrier's_range_across_methods": {"eV": 0.13, "percent_of_their_mean": 11}, "zero-point_change_eV": 0.01, "rates": {"100 °C": {"prefactor_THz": 12.0, "log10_of_the_rate_per_second": {"r²SCAN": -5.0, "HSE06": -3.5, "DD-PBE0": -3.5, "HISS": -3.2, "HSE06, relaxed": -3.4}, "range_in_decades": 1.8}, "250 °C": {"prefactor_THz": 14.0, "log10_of_the_rate_per_second": {"r²SCAN": 0.2, "HSE06": 1.3, "DD-PBE0": 1.3, "HISS": 1.5, "HSE06, relaxed": 1.4}, "range_in_decades": 1.3}, "400 °C": {"prefactor_THz": 15.0, "log10_of_the_rate_per_second": {"r²SCAN": 3.1, "HSE06": 4.0, "DD-PBE0": 4.0, "HISS": 4.1, "HSE06, relaxed": 4.0}, "range_in_decades": 1.0}}, "notes": ["At the end, relaxing in HSE06 led to another structure, with a move of 1.3 Å, so that has no value."]}, {"hop": "the vacancy moves", "saddles_on_the_way": 3, "film's_change": {"furthest_move": "O by 2.22 Å", "move_over_0.5_Å": "7 O, 2 In and 8 Zn", "bonds_broken": "2 In–O and 8 Zn–O", "bonds_made": "3 In–O and 8 Zn–O"}, "saddle": {"its_unstable_mode_moves_most": "O", "moving_O's_metals": "Zn at 1.82 Å (4 O), In at 2.12 Å (6 O), Zn at 2.12 Å (4 O)", "atoms_within_3.5_Å_of_the_moving_O_xyz": "O 0.00 0.00 0.00; Zn 1.25 0.18 1.31; In -1.98 0.29 -0.68; Zn 1.04 -0.95 -1.59; O -0.67 -0.16 -2.47; Zn 0.49 1.73 -1.88; Zn -0.87 -2.37 0.73; O 2.47 -1.02 -0.24; O -2.07 -1.80 -0.64; O -2.12 2.28 -0.08; O 2.46 1.74 1.06; O -2.94 0.13 1.51; Zn 3.30 0.67 -0.56", "imaginary_wavenumber_cm⁻¹": 193}, "end": {"metals_about_the_emptied_site": "InZn2"}, "end_over_the_start_eV": {"r²SCAN": 1.4, "HSE06": 1.37, "DD-PBE0": 1.37, "HISS": 1.26, "HSE06, relaxed": 1.37}, "barrier_eV": {"r²SCAN": 2.02, "HSE06": 2.0, "DD-PBE0": 2.0, "HISS": 2.03, "HSE06, relaxed": 2.0}, "barrier's_range_across_methods": {"eV": 0.03, "percent_of_their_mean": 1}, "zero-point_change_eV": -0.01, "rates": {"100 °C": {"prefactor_THz": 110.0, "log10_of_the_rate_per_second": {"r²SCAN": -13.3, "HSE06": -13.0, "DD-PBE0": -13.0, "HISS": -13.3, "HSE06, relaxed": -13.0}, "range_in_decades": 0.4}, "250 °C": {"prefactor_THz": 120.0, "log10_of_the_rate_per_second": {"r²SCAN": -5.4, "HSE06": -5.2, "DD-PBE0": -5.2, "HISS": -5.4, "HSE06, relaxed": -5.2}, "range_in_decades": 0.3}, "400 °C": {"prefactor_THz": 130.0, "log10_of_the_rate_per_second": {"r²SCAN": -1.0, "HSE06": -0.9, "DD-PBE0": -0.9, "HISS": -1.1, "HSE06, relaxed": -0.9}, "range_in_decades": 0.2}}}, {"hop": "the vacancy moves", "saddles_on_the_way": 2, "at_the_highest": "a rearrangement on the way", "film's_change": {"furthest_move": "O by 1.82 Å", "move_over_0.5_Å": "8 O, 6 Zn and 3 In", "bonds_broken": "3 In–O and 6 Zn–O", "bonds_made": "2 In–O and 7 Zn–O"}, "saddle": {"its_unstable_mode_moves_most": "O", "moving_O's_metals": "Zn at 1.92 Å (4 O), Zn at 1.94 Å (4 O), In at 2.20 Å (5 O), Zn at 2.46 Å (5 O)", "atoms_within_3.5_Å_of_the_moving_O_xyz": "O 0.00 0.00 0.00; Zn -1.54 0.77 0.85; Zn -0.26 -1.30 -1.42; In 2.16 -0.32 -0.21; Zn 0.16 1.52 -1.93; O 1.42 -0.57 -2.11; Zn 0.49 -0.83 2.59; O 2.16 -0.06 1.89; O -0.77 2.29 1.76; O -2.76 1.14 -0.67; O 0.67 3.14 -0.99; O -1.47 -0.85 -2.94; O -0.87 -3.11 -1.25", "imaginary_wavenumber_cm⁻¹": 163}, "end": {"metals_about_the_emptied_site": "InZn3"}, "end_over_the_start_eV": {"r²SCAN": 1.76, "HSE06": 1.76, "DD-PBE0": 1.76, "HISS": 1.83, "HSE06, relaxed": 1.74}, "barrier_eV": {"r²SCAN": 2.08, "HSE06": 2.08, "DD-PBE0": 2.08, "HISS": 2.22, "HSE06, relaxed": 2.07}, "barrier's_range_across_methods": {"eV": 0.15, "percent_of_their_mean": 7}, "zero-point_change_eV": -0.05, "rates": {"100 °C": {"prefactor_THz": 4400.0, "log10_of_the_rate_per_second": {"r²SCAN": -12.5, "HSE06": -12.4, "DD-PBE0": -12.5, "HISS": -14.3, "HSE06, relaxed": -12.2}, "range_in_decades": 2.1}, "250 °C": {"prefactor_THz": 4300.0, "log10_of_the_rate_per_second": {"r²SCAN": -4.5, "HSE06": -4.4, "DD-PBE0": -4.4, "HISS": -5.7, "HSE06, relaxed": -4.3}, "range_in_decades": 1.5}, "400 °C": {"prefactor_THz": 4200.0, "log10_of_the_rate_per_second": {"r²SCAN": 0.0, "HSE06": 0.1, "DD-PBE0": 0.0, "HISS": -1.0, "HSE06, relaxed": 0.2}, "range_in_decades": 1.1}}, "notes": ["Its prefactor is unusually large, as the modes are much softer at the saddle. The harmonic rate may be too high, or another of its saddles may limit it."]}, {"hop": "the vacancy moves", "saddles_on_the_way": 3, "film's_change": {"furthest_move": "O by 3.20 Å", "move_over_0.5_Å": "6 O, 8 Zn and 3 In", "bonds_broken": "4 In–O and 6 Zn–O", "bonds_made": "2 In–O and 8 Zn–O"}, "saddle": {"its_unstable_mode_moves_most": "O", "moving_O's_metals": "Zn at 1.92 Å (4 O), In at 2.09 Å (5 O), Zn at 2.17 Å (4 O)", "atoms_within_3.5_Å_of_the_moving_O_xyz": "O 0.00 0.00 0.00; Zn -0.76 -1.54 0.85; In 1.07 0.99 -1.50; Zn 1.78 0.04 1.24; O 2.50 -0.31 -0.54; O -0.97 1.41 -2.05; In -1.91 -0.51 -1.79; O -2.52 -1.35 0.02; O -0.87 -0.83 2.62; In -1.08 1.23 2.39; O 1.01 1.48 2.32; Zn 1.94 -2.19 -0.38; O 0.40 -2.98 0.52; O -2.45 1.81 0.82; O 1.73 2.80 -0.68", "imaginary_wavenumber_cm⁻¹": 126}, "end": {"metals_about_the_emptied_site": "In2Zn2"}, "end_over_the_start_eV": {"r²SCAN": 1.84, "HSE06": 1.81, "DD-PBE0": 1.8, "HISS": 1.71, "HSE06, relaxed": 1.8}, "barrier_eV": {"r²SCAN": 2.1, "HSE06": 2.1, "DD-PBE0": 2.1, "HISS": 2.07, "HSE06, relaxed": 2.1}, "barrier's_range_across_methods": {"eV": 0.03, "percent_of_their_mean": 2}, "zero-point_change_eV": 0.02, "rates": {"100 °C": {"prefactor_THz": 13.0, "log10_of_the_rate_per_second": {"r²SCAN": -15.3, "HSE06": -15.3, "DD-PBE0": -15.3, "HISS": -14.9, "HSE06, relaxed": -15.3}, "range_in_decades": 0.4}, "250 °C": {"prefactor_THz": 16.0, "log10_of_the_rate_per_second": {"r²SCAN": -7.1, "HSE06": -7.0, "DD-PBE0": -7.0, "HISS": -6.8, "HSE06, relaxed": -7.0}, "range_in_decades": 0.3}, "400 °C": {"prefactor_THz": 17.0, "log10_of_the_rate_per_second": {"r²SCAN": -2.5, "HSE06": -2.5, "DD-PBE0": -2.5, "HISS": -2.3, "HSE06, relaxed": -2.5}, "range_in_decades": 0.2}}}]}, {"charge": "0", "start": {"vacant_O_site_in_the_perfect_film": {"its_metals_(and_how_many_O_each_has)": "Zn at 1.93 Å (4 O), Zn at 1.96 Å (4 O), In at 2.17 Å (6 O), Zn at 2.19 Å (4 O)", "Bader_charge_e": -1.28, "electron's_potential_energy_over_the_mean_at_O_eV": -0.18}, "trapped_electrons": {"of_the_highest_filled_level": "Zn with 2 O has 19% (and gains 0.63 e), Zn with 3 O has 14% (and gains 0.34 e), In with 5 O has 5% (and gains 0.19 e)", "closest_of_those_metals": "Zn–Zn at 2.45 Å, against 2.94 in the perfect film"}}, "search": "12 relaxations at neighbouring places, 17 NEBs and 18 saddles", "ionising": "It can give electrons to the conduction band. In r²SCAN the lowest such way found has its top 0.23 eV over the start. That is only an upper bound, and has no rate, since the band lies well over its true edge at this k-point. That way is lower than any hop that was found at this charge, so in r²SCAN it would probably ionise first.", "hops": [{"hop": "the vacancy moves", "saddles_on_the_way": 2, "film's_change": {"furthest_move": "O by 3.07 Å", "move_over_0.5_Å": "2 O and 2 Zn", "bonds_broken": "3 Zn–O", "bonds_made": "4 Zn–O"}, "saddle": {"its_unstable_mode_moves_most": "O", "moving_O's_metals": "Zn at 1.90 Å (4 O), In at 2.10 Å (5 O), Zn at 2.42 Å (4 O), Zn at 2.48 Å (4 O)", "atoms_within_3.5_Å_of_the_moving_O_xyz": "O 0.00 0.00 0.00; Zn -0.59 0.98 -1.51; In 1.60 -1.33 0.28; Zn -0.94 -2.15 -0.58; Zn -2.06 -0.49 1.30; Zn -0.51 2.16 1.38; O -1.15 2.60 -0.37; O -1.33 0.92 2.47; O 1.37 -1.11 2.41; O 0.85 -2.63 -1.19; O -3.26 0.23 -0.13; Zn 1.71 2.80 -0.25; O 0.03 0.67 -3.33; O -1.89 -1.79 -2.30", "imaginary_wavenumber_cm⁻¹": 202}, "end": {"trapped_electrons": {"of_the_highest_filled_level": "Zn with 3 O has 17% (and gains 0.51 e), Zn with 3 O has 17% (and gains 0.45 e), Zn with 3 O has 7% (and gains 0.18 e)", "closest_of_those_metals": "Zn–Zn at 2.56 Å, against 3.19 in the perfect film"}, "metals_about_the_emptied_site": "InZn3"}, "end_over_the_start_eV": {"r²SCAN": -0.45, "HSE06": -0.43, "DD-PBE0": -0.43, "HISS": -0.38, "HSE06, relaxed": -0.43}, "barrier_eV": {"r²SCAN": 1.03, "HSE06": 1.22, "DD-PBE0": 1.27, "HISS": 1.57, "HSE06, relaxed": 1.21}, "barrier's_range_across_methods": {"eV": 0.55, "percent_of_their_mean": 43}, "zero-point_change_eV": -0.05, "rates": {"100 °C": {"prefactor_THz": 44.0, "log10_of_the_rate_per_second": {"DD-PBE0": -3.5, "HISS": -7.6, "HSE06, relaxed": -2.6}, "range_in_decades": 4.9}, "250 °C": {"prefactor_THz": 36.0, "log10_of_the_rate_per_second": {"DD-PBE0": 1.3, "HISS": -1.6, "HSE06, relaxed": 1.9}, "range_in_decades": 3.5}, "400 °C": {"prefactor_THz": 34.0, "log10_of_the_rate_per_second": {"DD-PBE0": 4.0, "HISS": 1.8, "HSE06, relaxed": 4.5}, "range_in_decades": 2.7}}, "notes": ["At the saddle, in r²SCAN and HSE06, the highest filled level lies over the conduction edge or within 0.3 eV of it, so in a larger cell the band may take its electrons."]}]}], "note_on_the_runs": "A run of rough relaxations has up to four, with the time of all and the steps of the longest.", "run_times": ["rough r²SCAN relaxations of a search, in our DFT code, 9 runs (152 atoms): 155 to 361 s each on 8 vCPUs (AMD EPYC, Intel Xeon).", "rough r²SCAN bands, with their saddles and descents, in our DFT code, 60 runs (152 atoms): 80 to 1,614 s each on 8 vCPUs (AMD EPYC, AMD EPYC 9755, Intel Xeon).", "a rough r²SCAN saddle and its descents, in our DFT code, 3 runs (152 atoms): 296 to 646 s each on 4 vCPUs (AMD EPYC 9755).", "r²SCAN saddle search and single point, in our DFT code, 6 runs (152 atoms): 202 to 416 s each on 8 vCPUs (AMD EPYC, AMD EPYC 9755).", "single points in HSE06, DD-PBE0, HISS, with the search for lower states, in our DFT code, 3 runs (152 atoms): 35 to 62 s each on one H100.", "HSE06 saddle search and single point, in our DFT code, 2 runs (152 atoms): 35 to 45 s each on one H100.", "r²SCAN relaxation and single point, in our DFT code, 5 runs (152 atoms): 119 to 245 s each on 8 vCPUs (AMD EPYC).", "HSE06 relaxation and single point, in our DFT code (152 atoms): 22 s on one H100.", "the whole cell's rough r²SCAN force constants, by finite differences, in our DFT code, 4 runs (152 atoms): 139 to 152 s each on one H100.", "single points in HSE06, DD-PBE0, HISS, with the search for lower states, in our DFT code, 7 runs (152 atoms): 32 to 81 s each on one H200.", "HSE06 saddle search and single point, in our DFT code, 3 runs (152 atoms): 21 to 34 s each on one H200.", "HSE06 relaxation and single point, in our DFT code, 4 runs (152 atoms): 17 to 18 s each on one H200.", "the whole cell's rough r²SCAN force constants, by finite differences, in our DFT code, 4 runs (152 atoms): 123 to 166 s each on one H200.", "single points in r²SCAN, HSE06, DD-PBE0, HISS, with the search for lower states, in our DFT code, 2 runs (152 atoms): 36 to 38 s each on one H100."]}